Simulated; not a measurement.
{"formula": "RaMgSi", "space_group": "P4/nmm", "property": "orbital make-up of the electronic states", "method": {"name": "r²SCAN, with Löwdin's projections of the states", "program": "our DFT code", "known_error": "In our tests on 61 crystals, our DFT code and VASP agreed within 0.05 eV on a centre and 1 point on a share nine times in ten, but another choice of orbitals often changes a share by 10 to 60% of itself, and typically moves a centre by 0.1 eV, or by 0.3 for an early metal's d and 0.7 for a metal's p."}, "notes": ["Our DFT code projects the states on free atoms' orbitals, made orthogonal by Löwdin's method, and our own script averages over energy, so counts and shares are approximate.", "A shell's centre is the mean energy of the middle 80% of its filled states, over all its element's atoms, and its marks are the means around their 10% and 90% points. Its count includes its share of the bonds, so a formally empty shell has one too.", "Energies are from the Fermi level, and states are counted down to −17 eV. A shell may have gaps between its marks, so its centre is a mean and needn't be a level. Weight in a distant band can pull a mark far out, and the centre too.", "Densities of states are of both spins, and are converged to about 5%, except beside narrow peaks and in dips. Those at the Fermi level are averaged over about 0.1 eV, so beside a steep edge they take in its tail.", "The rest of the states lies in shells that aren't named, such as most elements' outer s, or in no orbital, as between the atoms. Most metals' empty p shells aren't projected on, so their neighbours' counts and shares take in part of that weight.", "The empty d shell of Ra is projected on for the shares, and not for the counts.", "The d shell of Ra is wide enough to take in part of the neighbours' states, so its weight at the Fermi level can be too high.", "The values leave out spin–orbit coupling.", "The remaining notes are on the crystal's structure and ground state.", "Nearly all the compounds of Ra from which the hull is built are copies of like elements' compounds, so a missing competing phase is likelier than usual."], "values": {"filled_shells": {"Si 3p": {"electrons_per_atom": 4.4, "centre_eV": -1.67, "lower_mark_eV": -3.3, "upper_mark_eV": -0.6}}, "states_at_the_fermi_level_per_eV_per_atom": 0.089, "mean_states_per_eV_per_atom_in_ranges_from_the_fermi_level": {"−1.5 to 0 eV": 0.65, "−0.3 to 0 eV": 0.11, "0 to 0.3 eV": 0.069, "0 to 1.5 eV": 0.45}, "shares_at_the_fermi_level_percent": {"Si 3p": 62, "Ra 6d": 31, "the rest": 8}, "states_at_the_fermi_level_per_eV_per_atom_of_its_element": {"Ra 6d": 0.082, "Si 3p": 0.16}}, "structure": {"origin_choice": 2, "cell": {"a": 4.707, "c": 8.125}, "sites": [["Ra", "2c", 0.25, 0.25, 0.3382], ["Mg", "2a", 0.75, 0.25, 0], ["Si", "2c", 0.25, 0.25, 0.8055]], "relaxed_in": "r²SCAN", "starting_structure": "a guess, made by putting other elements into another crystal's structure, with its cell estimated from like compounds, by learned potentials and a fit to DFT's volumes"}, "ground_state": {"method": "r²SCAN", "program": "our DFT code", "energy_above_hull_meV_per_atom": 0, "magnetic_order": "none"}, "notes_on_the_results": {"notes": ["Within 1.5 eV of the Fermi level the density of states, per eV and atom and averaged over about 0.1 eV, is highest (1.23) at −1.35 eV. It stays above half of that from −1.73 to −0.78 eV, which reaches beyond those 1.5 eV. Within 1.5 eV of the Fermi level it is lowest (0.067) at +0.20 eV."]}, "run_times": {"this_property": ["Our DFT code, r²SCAN single point with density of states, 2 runs (6 atoms, 320 k-points, 1,568-point k-mesh for the density of states): 60 to 63 s each on 4 vCPUs (Intel Xeon).", "Of these, the runs added for the analysis of the shells (methods run: r²SCAN) used 4.0 vCPU-minutes.", "Of these, the runs added for the analysis of the Fermi level (methods run: r²SCAN) used 4.2 vCPU-minutes.", "A calculation may also rest on runs that weren't added for it."]}}